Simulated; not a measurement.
{"formula": "AcCm3(PO4)4", "space_group": "Cm", "property": "magnetic ground state among collinear orders", "method": {"name": "r²SCAN", "program": "dft", "known_error": "On compounds of Ce, Yb and the actinides in our tests, it told rightly whether a magnet has a net moment or is an antiferromagnet in 29 of 41, and gave moments to 30 of 43 that have no magnetic order."}, "notes": ["The moments are spins alone, and a site's is that within a sphere whose radius is about 0.4 of its atom's shortest bond.", "A label such as Cm1 counts that element's sites, in the structure's order.", "The values with spin–orbit coupling rest on a further run, with no atom moved and the spins started along c. All the others leave it out.", "Nearly all the compounds of Cm from which the hull is built are copies of like elements' compounds, so a missing competing phase is likelier than usual.", "The gap in r²SCAN is typically 20 to 30% too narrow, by our tests.", "With spin–orbit coupling a gap in r²SCAN is usually too narrow, so it needn't be nearer the real one than the gap without."], "caution": "Some of these results are doubtful; see the notes after them.", "structure": {"cell": {"a": 9.528, "b": 7.164, "c": 9.521, "beta": 97.52}, "sites": [["Ac", "2a", -0.0002, 0, 0.0008], ["Cm", "2a", 0.1241, 0, 0.6231], ["Cm", "2a", 0.4997, 0, 0.5019], ["Cm", "2a", 0.6253, 0, 0.1288], ["P", "2a", 0.2555, 0, 0.2553], ["P", "2a", 0.3773, 0, 0.8709], ["P", "2a", 0.7439, 0, 0.7469], ["P", "2a", 0.8717, 0, 0.3811], ["O", "2a", 0.2167, 0, 0.8778], ["O", "2a", 0.2447, 0, 0.416], ["O", "2a", 0.3855, 0, 0.7102], ["O", "2a", 0.4167, 0, 0.2455], ["O", "2a", 0.7108, 0, 0.3893], ["O", "2a", 0.7318, 0, 0.9073], ["O", "2a", 0.8789, 0, 0.2201], ["O", "2a", 0.9036, 0, 0.7339], ["O", "4b", 0.168, 0.3289, 0.6717], ["O", "4b", 0.1823, 0.1727, 0.1814], ["O", "4b", 0.4496, 0.3301, 0.4552], ["O", "4b", 0.4524, 0.1669, 0.9498]], "relaxed_in": "r²SCAN", "starting_structure": "a guess, made by putting other elements into another crystal's structure, with its cell estimated from like compounds, by learned potentials and a fit to DFT's volumes"}, "values": {"magnetic_order": "ferrimagnetic", "kind_of_order_is_decided_in_this_method": false, "net_moment_μB_per_formula_unit": 7.0, "magnetisation_T": 0.25, "site_moments_μB": {"Cm1": 6.5, "Cm2": -6.47, "Cm3": 6.49}, "with_spin_orbit": {"sizes_of_spin_moments_μB": {"Cm": 6.31}, "net_spin_moment_μB_per_formula_unit": 6.84}, "without_it_on_the_same_k_points": {"sizes_of_spin_moments_μB": {"Cm": 6.48}, "net_spin_moment_μB_per_formula_unit": 7.0}, "list_of_orders": [{"order": "the ground state's order (spins opposed in all of the Cm2–Cm3 pairs at 3.89 Å, all of the Cm1–Cm2 pairs at 3.90 Å, all of the Cm2–Cm3 pairs at 5.90 Å and all at 5.93 Å)", "energy_meV_per_magnetic_atom": -6.9}, {"order": "spins opposed in all of the Cm2–Cm3 pairs at 3.89 Å, all of the Cm1–Cm2 pairs at 3.90 Å, all of the Cm2–Cm3 pairs at 5.90 Å and none at 5.93 Å", "energy_meV_per_magnetic_atom": -6.9}, {"order": "spins opposed in all of the Cm2–Cm3 pairs at 3.89 Å, 2/3 of the Cm1–Cm2 pairs at 3.90 Å, half of the Cm2–Cm3 pairs at 5.90 Å and all at 5.93 Å", "energy_meV_per_magnetic_atom": -5.2}, {"order": "parallel spins", "energy_meV_per_magnetic_atom": 0}]}, "ground_state": {"method": "r²SCAN", "program": "dft", "energy_above_hull_meV_per_atom": 38}, "notes_on_the_results": {"notes": ["By their coarse meshes of k-points, the list's energies can be several meV off.", "The magnetic order is undecided, since the lowest states are too close to rank with confidence. One of them has opposed spins and no net moment, and the values are for another. Spins are opposed in all of the Cm2–Cm3 pairs at 3.89 Å and in all of the Cm1–Cm2 pairs at 3.90 Å.", "This is the lowest state found from 24 collinear starts. The list's distances and energies, per Cm, are from rougher runs with fewer k-points, on the structure relaxed from parallel spins. With the full k-points, and relaxed only where that promised a gain, this state lies 6.9 meV per Cm below parallel spins. Relaxing this order promised next to no gain, so its structure is the one to which the parallel start relaxed. The list leaves out further states, from −5.2 up."]}}